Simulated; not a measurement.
{"formula": "LiGdP2S6", "space_group": "P-1", "property": "magnetic ground state among collinear orders", "method": {"name": "r²SCAN", "program": "dft", "known_error": "On compounds whose moments are Gd's in our tests, it told rightly whether a magnet has a net moment or is an antiferromagnet in 74 of 88, and gave a net moment to 14 of the 68 antiferromagnets. Its competing phases and elements may have used any of our builds. Put on one zero, their energies agreed within 0.13 meV per atom in nine of ten, but about one magnetic run in fifty ended in another state."}, "notes": ["The moments are spins alone, and a site's is that within a sphere whose radius is about 0.4 of its atom's shortest bond.", "The gap in r²SCAN is typically 20 to 30% too narrow, by our tests."], "caution": "Some of these results are doubtful; see the notes after them.", "structure": {"cell": {"a": 6.877, "b": 7.153, "c": 9.159, "alpha": 88.75, "beta": 86.83, "gamma": 84.73}, "sites": [["Li", "2i", 0.0407, 0.1581, 0.1425], ["Gd", "2i", 0.4793, 0.624, 0.2558], ["P", "2i", 0.1433, 0.546, 0.5294], ["P", "2i", 0.4308, 0.8975, 0.9348], ["S", "2i", 0.1358, 0.5477, 0.752], ["S", "2i", 0.172, 0.7933, 0.4297], ["S", "2i", 0.2006, 0.8273, 0.069], ["S", "2i", 0.3433, 0.3368, 0.4557], ["S", "2i", 0.3589, 0.3251, 0.0634], ["S", "2i", 0.3603, 0.0173, 0.7443]], "relaxed_in": "r²SCAN", "starting_structure": "a guess, made by putting other elements into another crystal's structure, and relaxing or resizing it with learned potentials"}, "values": {"magnetic_order": "ferromagnetic", "kind_of_order_is_decided_in_this_method": false, "net_moment_μB_per_formula_unit": 7.0, "magnetisation_T": 0.36, "site_moments_μB": {"Gd": 6.98}, "list_of_orders": [{"order": "spins opposed in none of the Gd–Gd pairs at 4.79 Å, none at 5.03 Å, all at 6.88 Å and none at 7.07 Å", "energy_meV_per_magnetic_atom": -0.1}, {"order": "spins opposed in none of the Gd–Gd pairs at 4.79 Å, none at 5.03 Å, all at 6.88 Å and all at 7.07 Å", "energy_meV_per_magnetic_atom": -0.1}, {"order": "spins opposed in none of the Gd–Gd pairs at 4.79 Å, none at 5.03 Å, none at 6.88 Å and all at 7.07 Å", "energy_meV_per_magnetic_atom": 0.0}, {"order": "parallel spins", "energy_meV_per_magnetic_atom": 0}, {"order": "spins opposed in all of the Gd–Gd pairs at 4.79 Å, none at 5.03 Å, none at 6.88 Å and all at 7.07 Å", "energy_meV_per_magnetic_atom": 0.2}]}, "ground_state": {"method": "r²SCAN", "program": "dft", "energy_above_hull_meV_per_atom": 0}, "notes_on_the_results": {"notes": ["By their coarse meshes of k-points, the list's energies can be several meV off.", "The lowest orders that were compared lie within 1 meV per magnetic atom of each other, so in this method the crystal would order only below about 10 K, if at all, unless other pairs of spins couple more strongly.", "The magnetic order is undecided, since the lowest states are too close to rank with confidence. One of them has opposed spins and no net moment, and the values are for another.", "No state is clearly lower than this one, of those found from 16 collinear starts. The list's distances and energies, per Gd, are from rougher runs with fewer k-points, on the structure relaxed from parallel spins. With the full k-points, and relaxed only where that promised a gain, the best other state lies 0.1 meV per Gd lower. That is so slight that parallel spins are shown by convention. In the rougher runs, an opposed order at +0.6 meV per Gd has a gap in r²SCAN that is 0.07 eV wider than parallel spins'. The list leaves out further states, from +0.1 up."]}}